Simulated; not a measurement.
{"film": "amorphous Ga–Zn oxide (Ga:Zn = 2:1)", "defect": "one added F", "series": "Added F atoms in amorphous Ga–Zn oxide (Ga:Zn = 2:1), from site to site", "method": "Plane-wave PAW DFT in our DFT code, at the one k-point (¼, ¼, ¼) and at the film's own fixed lattice. r²SCAN found the structures, with the middle of a smooth cutoff at 330 eV in the searches and then at 540 eV. HSE06, DD-PBE0 and HISS are single points at those structures, at 510 eV. DD-PBE0 has 1/ε∞ = 0.313 of exact exchange, by the film's calculated ε∞, and HISS is a double range-separated hybrid. An even number of electrons was relaxed without spin, and then tested for a lower magnetic state in r²SCAN, but not in the hybrids. \"HSE06, relaxed\" is no single point, but has each structure converged again in HSE06. At each charge DFT relaxed starting structures about the site. Where a first round of those gave a form of the wanted sort, with an even number of electrons, a learned potential proposed more. The lowest form of that sort was taken, which needn't be the lowest in the cell. Where hops were searched, it then settled, step by step, into any lower minimum that it reaches with its charge kept, either over less than 0.2 eV or, if that minimum is no hop away, by a way no higher than its lowest hop. The film wasn't annealed about it. Only the ion F⁻ was searched, between the film's atoms or in the place of an O that it pushes out. The first starts lay within about 3.5 Å of the chosen O, and were followed wherever they relaxed to. A hop moves the defect by over 1.5 Å, or changes which anions are bonded to each other. It keeps its charge all the way, and in r²SCAN has a barrier back of at least 0.15 eV. Ways on which the charge leaves for a band weren't aimed at, and don't count. A move of under 2.5 Å counts only if the ion both loses a metal and gains one. Changing places with an O was hardly searched. A hop may only cross the void that it's in, and leaving that can take several times as much, so the lowest doesn't show how mobile it is. A hop's barrier is r²SCAN's highest saddle over the start, with no zero-point energy or correction for images. Where it has several, those within 0.1 eV of that one were tested too, and some lower ones, as where its prefactor is large. Its rate adds the waiting time over any of them that lengthens the wait by a quarter or more in some method. An untested one may still be the slowest. A rate is along that one way, and counts no time in any minimum but the start. A hop's end may fall further. A single hop may be undone, so these aren't the activation energies of diffusion. Climbing-image nudged elastic bands (NEBs) ran towards the likeliest neighbouring minima. A saddle was sought at each hump, and any that converged was relaxed down both sides, until saddles, or NEBs with no hump, joined the two ends, or a few rounds had run. The lowest hops found are given, with each sort of end in turn. Rates are from harmonic transition-state theory with quantum modes and no thermal expansion, times Skodje and Truhlar's tunnelling factor for a parabolic barrier. A prefactor is one saddle's rate divided by exp(−barrier/kT), so it includes the zero-point energy, which the barrier leaves out. Every method's rate has r²SCAN's prefactor, in which any other mode within 15 cm⁻¹ of zero counts as 15. The modes are the whole cell's, at the lower cutoff. Structures and charges are r²SCAN's. A way that was still unjoined after a few rounds of NEBs was dropped, unless those put it under every joined hop, in which case more were run. In, Ga and Zn count as bonded to O, F or N within 2.65, 2.35 and 2.5 Å, and to Cl within 0.35 more. Two anions are bonded within 2.1 Å, or 2.3 with Cl. A metal's count of O leaves out an added O₂. Its bond to O is broken or made if it passes that length by 0.15 Å on both sides.", "film's_making": "The film is modelled by 8 cubic, periodic and stoichiometric cells of 168 atoms, with no surface and no hydrogen of their own. A learned potential cooled each from a melt, at 10 K/ps from 1,900 to 700 K, at no pressure. r²SCAN relaxed the cells to zero pressure, though a cube keeps a shear stress of about 1 GPa, and aged them: it put a vacancy (neutral, and +2) or a proton at each O, or a hydride beside each metal atom, relaxed, undid that and relaxed again, and kept any form that was over 0.04 eV lower with no O–O or metal–metal bond. A wider search can still find lower ones. A sputtered or ALD film isn't made so, and its structure may differ.", "known_errors": "At 14 sites of seven such defects in two compositions, r²SCAN's search was repeated with about twice the starts and paths. Two, of F and Cl in an O's place, found lower starts and hadn't ended. Of the others' 14 lowest barriers, eight stayed within 0.05 eV, and six fell, by 3 to 23%, so a lower hop is often missed. Converged again in cells four times as large, in r²SCAN at the lower cutoff, 13 barriers moved by 0.06 eV (root mean square; 4% of their mean), and one of them by about 20%. Another, which moves 26 atoms, didn't converge there. At the same structures, 94 r²SCAN barriers, none of them O₂'s, differed in VASP by 0.05 eV (root mean square; 4% of their mean), and the oxide ion's by 9%. Against the RPA at the same structures, 131 barriers of F, Cl, N₂ and the oxide ion differed by 8% in r²SCAN, 4% in HSE06, 5% in DD-PBE0 and 14% in HISS (root mean squares, over their mean of 1.3 eV). These defects' prefactors weren't tested, and nor was the harmonic approximation.", "lab_check": "We know of no measured barrier or rate that is surely this defect's, so these values are unchecked.", "cell": {"atoms": "Ga48 Zn24 O96", "side_Å": 12.94, "film's_density_g/cm³": 5.08}, "site": "cell 8, site 138, an O that was chosen at random, apart from its cell's others, though its defect then led to a lower form of the cell", "charges": [{"charge": "−1", "start": {"it_is": "a fluoride ion", "its_anions": [{"atom": "F", "its_metals_(and_how_many_O_each_has)": "Zn at 1.97 Å (3 O), Zn at 2.03 Å (3 O), Zn at 2.48 Å (4 O)", "Bader_charge_e": -0.81}]}, "search": "21 relaxations at neighbouring places, 27 NEBs and 43 saddles, some of which may be the same", "hops": [{"hop": "F moves to another place", "its_move_Å": 4.17, "its_metals": {"kept": "none", "lost": "Zn3", "gained": "Ga2Zn"}, "saddles_on_the_way": 1, "film's_change": {"furthest_move": "F by 4.17 Å", "move_over_0.5_Å": "1 F and 1 O", "bonds_made": "2 Zn–O"}, "saddle": {"its_unstable_mode_moves_most": "F", "its_anions": [{"atom": "F", "its_metals_(and_how_many_O_each_has)": "Ga at 2.08 Å (5 O), Zn at 2.40 Å (4 O), Zn at 2.45 Å (4 O)", "Bader_charge_e": -0.81}], "atoms_within_3.5_Å_of_the_moving_F_xyz": "F 0.00 0.00 0.00; Ga 0.26 -2.03 -0.35; O 0.53 -1.68 1.58; Zn -0.80 -0.28 2.24; Zn 1.89 -0.26 1.54; O -0.41 2.50 -0.35; O -1.12 -1.75 -1.63; O 1.84 -1.30 -1.48; Ga 1.38 2.44 0.03; Zn -2.22 -0.21 -1.72; O 1.59 1.66 1.71; O -1.90 1.29 2.11; O 2.46 1.78 -1.38; Ga -1.73 2.73 0.95; O -2.64 1.61 -1.58", "imaginary_wavenumber_cm⁻¹": 116}, "end": {"it_is": "a fluoride ion", "its_anions": [{"atom": "F", "its_metals_(and_how_many_O_each_has)": "Ga at 1.97 Å (4 O), Zn at 2.02 Å (4 O), Ga at 2.18 Å (4 O)", "Bader_charge_e": -0.8}]}, "end_over_the_start_eV": {"r²SCAN": 0.25, "HSE06": 0.27, "DD-PBE0": 0.24, "HISS": 0.23, "HSE06, relaxed": 0.27}, "barrier_eV": {"r²SCAN": 1.02, "HSE06": 1.07, "DD-PBE0": 1.12, "HISS": 1.23, "HSE06, relaxed": 1.08}, "barrier's_range_across_methods": {"eV": 0.21, "percent_of_their_mean": 19}, "zero-point_change_eV": -0.02, "rates": {"100 °C": {"prefactor_THz": 3.5, "log10_of_the_rate_per_second": {"r²SCAN": -1.3, "HSE06": -1.9, "DD-PBE0": -2.6, "HISS": -4.1, "HSE06, relaxed": -2.0}, "range_in_decades": 2.8}, "250 °C": {"prefactor_THz": 3.3, "log10_of_the_rate_per_second": {"r²SCAN": 2.7, "HSE06": 2.2, "DD-PBE0": 1.7, "HISS": 0.6, "HSE06, relaxed": 2.2}, "range_in_decades": 2.0}, "400 °C": {"prefactor_THz": 3.2, "log10_of_the_rate_per_second": {"r²SCAN": 4.9, "HSE06": 4.5, "DD-PBE0": 4.1, "HISS": 3.3, "HSE06, relaxed": 4.4}, "range_in_decades": 1.6}}}, {"hop": "F moves to another place", "its_move_Å": 3.9, "its_metals": {"kept": "Zn", "lost": "Zn2", "gained": "Zn"}, "saddles_on_the_way": 2, "film's_change": {"furthest_move": "F by 3.90 Å", "move_over_0.5_Å": "1 F, 1 O and 1 Zn", "bonds_made": "2 Zn–O"}, "saddle": {"its_unstable_mode_moves_most": "F", "its_anions": [{"atom": "F", "its_metals_(and_how_many_O_each_has)": "Zn at 2.05 Å (4 O), Zn at 2.06 Å (4 O), Zn at 2.13 Å (4 O)", "Bader_charge_e": -0.81}], "atoms_within_3.5_Å_of_the_moving_F_xyz": "F 0.00 0.00 0.00; Zn 2.05 0.15 -0.05; Zn -0.32 -2.03 0.14; Zn -1.94 0.36 -0.81; Ga -0.01 2.24 0.95; O 1.45 1.97 -0.22; O -1.48 -1.45 -1.37; O 1.75 -1.54 0.93; O -1.74 1.68 0.66; O -0.55 -1.95 2.16; O 0.73 1.73 2.56", "imaginary_wavenumber_cm⁻¹": 74}, "end": {"it_is": "a fluoride ion", "its_anions": [{"atom": "F", "its_metals_(and_how_many_O_each_has)": "Zn at 1.99 Å (4 O), Zn at 2.09 Å (4 O)", "Bader_charge_e": -0.8}]}, "end_over_the_start_eV": {"r²SCAN": -0.04, "HSE06": -0.05, "DD-PBE0": -0.02, "HISS": 0.01, "HSE06, relaxed": -0.05}, "barrier_eV": {"r²SCAN": 1.11, "HSE06": 1.14, "DD-PBE0": 1.12, "HISS": 1.16, "HSE06, relaxed": 1.14}, "barrier's_range_across_methods": {"eV": 0.05, "percent_of_their_mean": 4}, "zero-point_change_eV": 0.01, "other_saddles_that_slow_it": [{"over_r²SCAN's_highest_eV": {"r²SCAN": -0.05, "HSE06": -0.04, "DD-PBE0": -0.02, "HISS": -0.02}, "imaginary_wavenumber_cm⁻¹": 55, "zero-point_change_eV": 0.0, "prefactor_THz": {"100 °C": 3.6, "250 °C": 3.8, "400 °C": 4.0}}], "rates": {"100 °C": {"prefactor_THz": 2.2, "log10_of_the_rate_per_second": {"r²SCAN": -2.7, "HSE06": -3.1, "DD-PBE0": -2.9, "HISS": -3.4, "HSE06, relaxed": -3.2}, "range_in_decades": 0.7}, "250 °C": {"prefactor_THz": 2.5, "log10_of_the_rate_per_second": {"r²SCAN": 1.6, "HSE06": 1.3, "DD-PBE0": 1.4, "HISS": 1.1, "HSE06, relaxed": 1.3}, "range_in_decades": 0.5}, "400 °C": {"prefactor_THz": 2.6, "log10_of_the_rate_per_second": {"r²SCAN": 4.0, "HSE06": 3.7, "DD-PBE0": 3.8, "HISS": 3.6, "HSE06, relaxed": 3.7}, "range_in_decades": 0.4}}, "notes": ["Its rates count the other saddle given too, while the barrier and the prefactor beside them are those of r²SCAN's highest alone. A height over it is from single points at both saddles, as the search left them, with spin tested only at a narrow gap. Relaxed HSE06 takes HSE06's."]}], "barriers_of_the_other_hops_that_were_found,_in_r²SCAN_at_the_lower_cutoff_eV": [1.38, 1.39, 1.78]}], "note_on_the_runs": "A run of rough relaxations has up to four, with the time of all and the steps of the longest.", "run_times": ["rough r²SCAN relaxations of a search, in our DFT code, 6 runs (169 atoms): 169 to 776 s each on 4 vCPUs (AMD EPYC, Intel Xeon).", "rough r²SCAN bands, with their saddles and descents, in our DFT code, 27 runs (169 atoms): 692 to 3,252 s each on 4 vCPUs (AMD EPYC, AMD EPYC 9755, Intel Xeon).", "r²SCAN saddle search and single point, in our DFT code, 2 runs (169 atoms): 273 to 330 s each on 8 vCPUs (AMD EPYC 9755).", "single points in HSE06, DD-PBE0, HISS, with the search for lower states, in our DFT code, 4 runs (169 atoms): 38 to 48 s each on one H100.", "HSE06 saddle search and single point, in our DFT code, 2 runs (169 atoms): 27 to 41 s each on one H100.", "r²SCAN relaxation and single point, in our DFT code, 2 runs (169 atoms): 262 to 305 s each on 8 vCPUs (AMD EPYC 9755).", "HSE06 relaxation and single point, in our DFT code, 2 runs (169 atoms): 21 s each on one H100.", "the whole cell's rough r²SCAN force constants, by finite differences, in our DFT code, 4 runs (169 atoms): 198 to 250 s each on one H100.", "single points in r²SCAN, HSE06, DD-PBE0, HISS, with the search for lower states, in our DFT code, 2 runs (169 atoms): 43 to 57 s each on one H100."]}